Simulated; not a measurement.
{"series": "Ordered monolayers: R = 11-aminoundecyl; bare Au(111); 3.92 molecules per nm²", "what_changes": "the head", "about": "These values are gathered from the members' own records, and the series may have further members that aren't given here. A pair of members is compared in the methods that have both. The methods disagree on it if two put it in opposite orders, each by more than any stated margin, and it's otherwise too close to tell if one is within that margin. Signs are counted likewise. A percentage is null where the mean size is within the margin. Agreement between methods doesn't show that they're right.", "quantities": [{"quantity": "the energy of the equation, per molecule, in eV", "methods_and_checks": ["Plane-wave PAW DFT in VASP 6.6.1, at 0 K with no vibrations. rev-vdW-DF2 relaxed the structures, and r²SCAN+rVV10, optB88-vdW and BEEF-vdW are single points on those. These calculations missed our marks against measured monolayers, as their changes of work function are off by 69 to 87%, mostly too negative, and their energies are unchecked. A second, harder search of 55 random layers found a packing over 0.1 eV lower for 3 of them, by up to 0.3 eV (16%). It moved their changes of work function, which depend strongly on the packing, by about 0.14 eV (12%) on average, and by up to 1.6 eV."], "members": [{"member": "R–COOH → RCOO* + ½ H₂", "rev-vdW-DF2": -0.7, "r²SCAN+rVV10": -0.83, "optB88-vdW": -1.16, "BEEF-vdW": -0.05}, {"member": "R–PO(OH)₂ → RPO₃H* + ½ H₂", "rev-vdW-DF2": -1.34, "r²SCAN+rVV10": -1.51, "optB88-vdW": -1.84, "BEEF-vdW": -0.7}, {"member": "R–SH → RS* + ½ H₂", "rev-vdW-DF2": -1.52, "r²SCAN+rVV10": -1.62, "optB88-vdW": -1.86, "BEEF-vdW": -0.82}], "agreement": {"margin": 0.1, "all methods": {"on_each_member's_sign": {"agree": 2, "disagree": 0, "too_close_to_tell": 1}, "on_each_pair's_order": {"agree": 2, "disagree": 0, "too_close_to_tell": 1}}, "r²SCAN+rVV10 against rev-vdW-DF2": {"on_each_member's_sign": {"agree": 3, "disagree": 0}, "on_each_pair's_order": {"agree": 3, "disagree": 0}, "mean_difference": -0.133, "mean_absolute_difference_as_percent_of_the_mean_size": 11.2, "mean_absolute_difference_in_changes_between_members_as_percent_of_their_mean_size": 8.5}, "optB88-vdW against rev-vdW-DF2": {"on_each_member's_sign": {"agree": 3, "disagree": 0}, "on_each_pair's_order": {"agree": 2, "disagree": 0, "too_close_to_tell": 1}, "mean_difference": -0.433, "mean_absolute_difference_as_percent_of_the_mean_size": 36.5, "mean_absolute_difference_in_changes_between_members_as_percent_of_their_mean_size": 19.5}, "BEEF-vdW against rev-vdW-DF2": {"on_each_member's_sign": {"agree": 2, "disagree": 0, "too_close_to_tell": 1}, "on_each_pair's_order": {"agree": 3, "disagree": 0}, "mean_difference": 0.663, "mean_absolute_difference_as_percent_of_the_mean_size": 55.9, "mean_absolute_difference_in_changes_between_members_as_percent_of_their_mean_size": 7.3}}}, {"quantity": "the change of work function, in eV", "methods_and_checks": ["Plane-wave PAW DFT in VASP 6.6.1, at 0 K with no vibrations. rev-vdW-DF2 relaxed the structures, and r²SCAN+rVV10, optB88-vdW and BEEF-vdW are single points on those. These calculations missed our marks against measured monolayers, as their changes of work function are off by 69 to 87%, mostly too negative, and their energies are unchecked. A second, harder search of 55 random layers found a packing over 0.1 eV lower for 3 of them, by up to 0.3 eV (16%). It moved their changes of work function, which depend strongly on the packing, by about 0.14 eV (12%) on average, and by up to 1.6 eV."], "members": [{"member": "R–COOH → RCOO* + ½ H₂", "rev-vdW-DF2": -0.42, "r²SCAN+rVV10": -0.3, "optB88-vdW": -0.35, "BEEF-vdW": -0.18}, {"member": "R–PO(OH)₂ → RPO₃H* + ½ H₂", "rev-vdW-DF2": -1.78, "r²SCAN+rVV10": -1.66, "optB88-vdW": -1.75, "BEEF-vdW": -1.51}, {"member": "R–SH → RS* + ½ H₂", "rev-vdW-DF2": -1.15, "r²SCAN+rVV10": -1.06, "optB88-vdW": -1.12, "BEEF-vdW": -0.93}], "agreement": {"margin": 0.3, "all methods": {"on_each_member's_sign": {"agree": 2, "disagree": 0, "too_close_to_tell": 1}, "on_each_pair's_order": {"agree": 3, "disagree": 0}}, "r²SCAN+rVV10 against rev-vdW-DF2": {"on_each_member's_sign": {"agree": 2, "disagree": 0, "too_close_to_tell": 1}, "on_each_pair's_order": {"agree": 3, "disagree": 0}, "mean_difference": 0.11, "mean_absolute_difference_as_percent_of_the_mean_size": 9.9, "mean_absolute_difference_in_changes_between_members_as_percent_of_their_mean_size": 2.2}, "optB88-vdW against rev-vdW-DF2": {"on_each_member's_sign": {"agree": 3, "disagree": 0}, "on_each_pair's_order": {"agree": 3, "disagree": 0}, "mean_difference": 0.0433, "mean_absolute_difference_as_percent_of_the_mean_size": 3.9, "mean_absolute_difference_in_changes_between_members_as_percent_of_their_mean_size": 2.9}, "BEEF-vdW against rev-vdW-DF2": {"on_each_member's_sign": {"agree": 2, "disagree": 0, "too_close_to_tell": 1}, "on_each_pair's_order": {"agree": 3, "disagree": 0}, "mean_difference": 0.243, "mean_absolute_difference_as_percent_of_the_mean_size": 21.8, "mean_absolute_difference_in_changes_between_members_as_percent_of_their_mean_size": 3.7}}}]}